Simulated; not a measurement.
{"series": "Ordered monolayers: R = undecyl; R–COOH → RCOO* + ½ H₂", "what_changes": "the face", "about": "These values are gathered from the members' own records, and the series may have further members that aren't given here. A pair of members is compared in the methods that have both. The methods disagree on it if two put it in opposite orders, each by more than any stated margin, and it's otherwise too close to tell if one is within that margin. Signs are counted likewise. A percentage is null where the mean size is within the margin. Agreement between methods doesn't show that they're right.", "quantities": [{"quantity": "the energy of the equation, per molecule, in eV"}, {"quantity": "the change of work function, in eV", "methods_and_checks": ["Plane-wave PAW DFT in VASP 6.6.1, at 0 K with no vibrations. rev-vdW-DF2 relaxed the structures, and r²SCAN+rVV10, optB88-vdW and BEEF-vdW are single points on those. Each member's value is that of its density nearest to close packing, of up to three, leaving out any so crowded that a sparser layer is over 0.1 eV lower per molecule and lower even per area, and if possible any with an unbound molecule. Its note gives that density, which also moves its values. These calculations missed our marks against measured monolayers, as their changes of work function are off by 69 to 87%, mostly too negative, and their energies are unchecked. A second, harder search of 55 random layers found a packing over 0.1 eV lower for 3 of them, by up to 0.3 eV (16%). It moved their changes of work function, which depend strongly on the packing, by about 0.14 eV (12%) on average, and by up to 1.6 eV."], "members": [{"member": "bare Ag(111)", "note": "At 4.63 molecules per nm².", "rev-vdW-DF2": -0.52, "r²SCAN+rVV10": -0.44, "optB88-vdW": -0.51, "BEEF-vdW": -0.28}, {"member": "bare Al(111)", "note": "At 4.84 molecules per nm². This slab is thin: in single points with six more planes, three layers bound 0.05 to 0.14 eV (3 to 4%) more weakly, and their changes of work function were up to 0.1 eV (8%) more negative.", "rev-vdW-DF2": -1.69, "r²SCAN+rVV10": -1.86, "optB88-vdW": -1.64, "BEEF-vdW": -1.6}, {"member": "bare Au(111)", "note": "At 4.58 molecules per nm².", "rev-vdW-DF2": -0.82, "r²SCAN+rVV10": -0.68, "optB88-vdW": -0.76, "BEEF-vdW": -0.54}, {"member": "bare Co(0001)", "note": "At 4.76 molecules per nm².", "rev-vdW-DF2": -1.52, "r²SCAN+rVV10": -1.54, "optB88-vdW": -1.46, "BEEF-vdW": -1.3}, {"member": "bare Cu(100)", "note": "At 4.51 molecules per nm².", "rev-vdW-DF2": -0.76, "r²SCAN+rVV10": -0.79, "optB88-vdW": -0.75, "BEEF-vdW": -0.57}, {"member": "bare Cu(111)", "note": "At 4.55 molecules per nm².", "rev-vdW-DF2": -1.07, "r²SCAN+rVV10": -1.12, "optB88-vdW": -1.01, "BEEF-vdW": -0.88}, {"member": "bare Ir(111)", "note": "At 4.49 molecules per nm². ", "rev-vdW-DF2": -2.03, "r²SCAN+rVV10": -2.02, "optB88-vdW": -1.96, "BEEF-vdW": -1.85}, {"member": "bare Mo(110)", "note": "At 4.77 molecules per nm². A carboxylate has bent over, and binds through its carbon too, with two single C–O bonds. Its dipole is unlike the upright form's.", "rev-vdW-DF2": -0.82, "r²SCAN+rVV10": -0.85, "optB88-vdW": -0.75, "BEEF-vdW": -0.63}, {"member": "bare Ni(111)", "note": "At 4.81 molecules per nm².", "rev-vdW-DF2": -1.46, "r²SCAN+rVV10": -1.34, "optB88-vdW": -1.42, "BEEF-vdW": -1.25}, {"member": "bare NiAl(110)", "note": "At 4.33 molecules per nm².", "rev-vdW-DF2": -1.74, "r²SCAN+rVV10": -1.9, "optB88-vdW": -1.71, "BEEF-vdW": -1.66}, {"member": "bare Pt(111)", "note": "At 5.00 molecules per nm².", "rev-vdW-DF2": -2.15, "r²SCAN+rVV10": -2.15, "optB88-vdW": -2.09, "BEEF-vdW": -1.93}, {"member": "bare Rh(111)", "note": "At 4.60 molecules per nm².", "rev-vdW-DF2": -1.55, "r²SCAN+rVV10": -1.48, "optB88-vdW": -1.5, "BEEF-vdW": -1.32}, {"member": "bare Ru(0001)", "note": "At 4.54 molecules per nm².", "rev-vdW-DF2": -1.56, "r²SCAN+rVV10": -1.56, "optB88-vdW": -1.51, "BEEF-vdW": -1.37}, {"member": "bare RuAl(110)", "note": "At 5.32 molecules per nm².", "rev-vdW-DF2": -1.53, "r²SCAN+rVV10": -1.58, "optB88-vdW": -1.49, "BEEF-vdW": -1.4}, {"member": "bare Ta(110)", "note": "At 4.35 molecules per nm². A carboxylate has bent over, and binds through its carbon too, with two single C–O bonds. Its dipole is unlike the upright form's.", "rev-vdW-DF2": -1.53, "r²SCAN+rVV10": -1.71, "optB88-vdW": -1.46, "BEEF-vdW": -1.43}, {"member": "bare W(110)", "note": "At 4.72 molecules per nm². A carboxylate has bent over, and binds through its carbon too, with two single C–O bonds. Its dipole is unlike the upright form's.", "rev-vdW-DF2": -1.09, "r²SCAN+rVV10": -1.21, "optB88-vdW": -1.0}]}]}